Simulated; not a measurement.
{"property": "nucleation of a metal on a surface: a small cluster, flat against heaped", "metal": "Ru", "atoms": 4, "substrate": "bare β-Si₃N₄(0001)", "series": ["Ru clusters on bare β-Si₃N₄(0001), by the number of atoms", "Clusters of 4 atoms on bare β-Si₃N₄(0001), by the metal", "Clusters of 4 Ru atoms, by the substrate"], "slab": "The slab was cut from the bulk crystal, with five atomic planes. Its lowest layers are held at the bulk's places, and their cut bonds are capped with H. Its top was annealed with the learned potential PET-MAD-S 1.6, and r²SCAN+rVV10 then chose among several forms. Its cell has 123 atoms. This is the cleaved face, whose threefold Si and twofold N atoms have states in the gap. The crystal's own narrow channels run straight through the slab, to its held back. So a structure in which the slab's atoms have moved far can count some of that gain as binding.", "method": "Plane-wave PAW DFT, with a dipole correction, a 2×2 k-mesh and 0.03 eV of Gaussian smearing, from which the energies are extrapolated to none. r²SCAN+rVV10 (cutoff 510 eV) chose the structures. PBEsol (510 eV) and rev-vdW-DF2 (510 eV) relaxed those again wherever they give a value, with no wider search. All are on r²SCAN+rVV10's lattice. HSE06+D3(BJ) (510 eV) gives single points on r²SCAN+rVV10's structures. In the DFT code each final energy had a search for lower electronic states with collinear spins, which doesn't try every magnetic order. There is no spin–orbit, zero-point or thermal term, and no vibrations were calculated. The free atom is in each method's lowest state, which needn't be the real atom's.", "search": "The learned potentials PET-MAD-S v1.6.0 and PET-OMat-S v1.0.0 (with D3) and a third one relaxed 490 random, grown and altered starts, and any that split or came within 4.3 Å of its periodic image was dropped. r²SCAN+rVV10 at 450 eV on a 1×1 k-mesh shifted off Γ began to relax 19 of their low structures, and went on with 5, of which 2 had the full settings. A potential also chose some of the relaxations' steps, but every structure here ends on DFT's own forces (at most 0.06 eV/Å, or 0.08 in the other relaxed methods).", "definitions": "A cluster is heaped if an atom sits on top of others, or stands over 1.2 Å above one and clearly further from the slab, so an upright one counts. Any other is called flat, and can be tilted, puckered or even three-dimensional. Either may be a saddle. One under which a bond of the slab has parted counts apart, as reacted. Reactions, alloying and defects weren't searched for. But for their difference, the energies are of the lower of flat and heaped, and a positive binding is a gain.", "known_errors": "This method missed our own marks against measurements. In r²SCAN+rVV10, dimers' binding on metals had a median error of 47% (0.09 eV; always guessing the measured median gives 34%), too strong in 6 of 14, with the right sign in 10 of 11 changes over 0.1 eV. Lone atoms' binding, nearly all on metals, had a median error of 26% (0.53 eV; always guessing the measured median gives 15%), too strong in 21 of 26, with the right sign in 48 of 62 changes over 0.1 eV. Whether the flat cluster of six is the lower gave the observed wetting in 50 of 59 pairs, and wrongly said 'wets' in 9 and 'does not wet' in 0, while guessing that metals alone are wetted gets 50. No nitride, silica or passivated face was among these. A search of twice the effort from another seed, on 25 random pairs of this sort, ended over 0.1 eV lower for 8 of 129 structures and as much higher for 1 (by at most 1.2 eV, or 11% of that one's binding against free atoms). It found 6 forms that the first hadn't, and missed 3. With a denser mesh (and a metal one layer thicker) or a wider sheet, the binding per atom of 12 clusters of four against free atoms moved by at most 0.09 eV (2%). Heaped less flat moved by at most 0.11 eV (10% of its mean size), but for one case whose new search missed the lowest heap, by 2.0 eV.", "doubts": ["Some of these results are doubtful; see the notes after them."], "energies_eV": {"heaped less flat, for the whole cluster (positive if flat is lower)": {"r²SCAN+rVV10": 0.61, "PBEsol": 0.71, "rev-vdW-DF2": 0.79, "HSE06+D3(BJ)": 0.71}, "binding per atom, against lone adatoms": {"r²SCAN+rVV10": 0.15, "PBEsol": 0.28, "rev-vdW-DF2": 0.38, "HSE06+D3(BJ)": -0.08}, "binding of the last atom, against a lone adatom": {"r²SCAN+rVV10": -0.45, "PBEsol": -0.15, "rev-vdW-DF2": 0.06}, "energy per atom over the bulk metal": {"r²SCAN+rVV10": 1.2, "PBEsol": 1.35, "rev-vdW-DF2": 1.2}, "binding per atom, against free atoms": {"r²SCAN+rVV10": 5.47, "PBEsol": 6.41, "rev-vdW-DF2": 5.96, "HSE06+D3(BJ)": 5.02}, "binding against two clusters, of 2 and 2 atoms": {"r²SCAN+rVV10": 0.25, "PBEsol": 0.1, "rev-vdW-DF2": 0.34, "HSE06+D3(BJ)": 0.23}}, "agreement_on_the_sign": {"heaped less flat, for the whole cluster (positive if flat is lower)": "all 4 methods agree", "binding per atom, against lone adatoms": "the methods disagree"}, "structures_in_r²SCAN+rVV10": {"surface_cell_ang": [[13.16, 0.0], [-6.58, 11.4]], "flat": {"shape": "planar", "raised_atoms": 0, "distances_between_neighbours_ang": [2.24, 2.26, 2.27], "each_atom's_nearest_in_the_slab_ang": ["N 3.15, N 3.16, Si 3.18, N 3.19, Si 3.21, Si 3.22", "N 1.95", "N 1.95", "N 1.95"], "heights_over_the_clean_slab's_highest_atom_but_H_ang": [1.81, 1.18, 1.18, 1.2], "largest_move_of_a_slab_atom_but_H_ang": 0.44, "bader_charge_e": -0.04, "atoms'_Hirshfeld_moments_muB": [0.0, -0.2, -0.4, 0.6], "moment_of_the_cell_muB": 0.0, "highest_filled_and_lowest_empty_level_on_the_mesh_from_the_vacuum_eV": [-4.75, -4.09], "binding_within_the_cluster_lifted_off_and_frozen_eV": 8.08, "binding_of_that_frozen_cluster_to_the_slab_eV": 13.8, "distance_to_its_periodic_image_ang": 9.7, "atoms_from_its_middle_ang": ["Ru 0.01 -0.02 0.47", "Ru -0.79 -2.02 -0.16", "Ru 2.14 0.36 -0.16", "Ru -1.36 1.68 -0.14"], "nearest_slab_atoms_ang": ["N -1.96 -1.40 -1.59", "N -0.26 2.40 -1.59", "N 2.19 -0.97 -1.59", "Si 1.43 2.07 -1.52", "Si -2.52 0.24 -1.51", "Si 1.05 -2.27 -1.51", "Si 2.69 -0.17 -3.05", "Si -1.51 -2.24 -3.04", "Si -1.21 2.43 -3.04", "N 1.95 1.41 -3.07", "N 0.22 -2.39 -3.06", "N -2.21 1.01 -3.06"]}, "heaped": {"shape": "three-dimensional", "raised_atoms": 1, "distances_between_neighbours_ang": [2.33, 2.36, 2.39, 2.52, 2.76], "each_atom's_nearest_in_the_slab_ang": ["N 1.97", "N 2.02", "Si 3.29", "N 1.92"], "heights_over_the_clean_slab's_highest_atom_but_H_ang": [1.19, 0.99, 2.63, 1.13], "largest_move_of_a_slab_atom_but_H_ang": 0.45, "bader_charge_e": 0.35, "atoms'_Hirshfeld_moments_muB": [-0.1, 1.5, 1.4, 1.0], "moment_of_the_cell_muB": 4.0, "highest_filled_and_lowest_empty_level_on_the_mesh_from_the_vacuum_eV": [-4.81, -4.12], "binding_within_the_cluster_lifted_off_and_frozen_eV": 9.3, "binding_of_that_frozen_cluster_to_the_slab_eV": 11.97, "distance_to_its_periodic_image_ang": 9.9, "atoms_from_its_middle_ang": ["Ru -0.67 1.74 -0.30", "Ru 1.35 0.24 -0.50", "Ru -0.32 -0.06 1.14", "Ru -0.35 -1.92 -0.35"], "nearest_slab_atoms_ang": ["N -1.46 -1.22 -1.76", "N 0.22 2.72 -1.75", "N 2.57 -0.74 -1.76", "Si -2.00 0.43 -1.64", "Si 1.57 -2.12 -1.72", "Si 1.90 2.30 -1.67", "Si -1.03 -2.05 -3.22", "Si -0.72 2.66 -3.20", "N 0.69 -2.22 -3.23", "N -1.69 1.21 -3.20", "N 2.46 1.64 -3.20", "Si 3.17 0.05 -3.16", "N 0.22 -4.88 -1.68"]}}, "states_in_HSE06+D3(BJ)": {"flat": {"moment_of_the_cell_muB": 0.0, "highest_filled_and_lowest_empty_level_on_the_mesh_from_the_vacuum_eV": [-5.19, -3.65]}, "heaped": {"moment_of_the_cell_muB": 4.0, "highest_filled_and_lowest_empty_level_on_the_mesh_from_the_vacuum_eV": [-5.15, -3.62]}, "clean slab": {"band_edges_from_the_vacuum_on_a_3x3_mesh_through_Gamma_eV": [-6.75, -3.02]}, "D3's_part_of_heaped_less_flat_which_can_jump_with_coordination_eV": 0.23}, "lone_adatom": {"binding_against_the_free_atom_eV": {"r²SCAN+rVV10": 5.32, "PBEsol": 6.13, "rev-vdW-DF2": 5.57, "HSE06+D3(BJ)": 5.1}, "in_r²SCAN+rVV10": {"each_atom's_nearest_in_the_slab_ang": ["N 2.06, N 2.22"], "heights_over_the_clean_slab's_highest_atom_but_H_ang": [0.32], "largest_move_of_a_slab_atom_but_H_ang": 0.38, "bader_charge_e": 0.54, "atoms'_Hirshfeld_moments_muB": [2.0], "moment_of_the_cell_muB": 2.0, "highest_filled_and_lowest_empty_level_on_the_mesh_from_the_vacuum_eV": [-5.63, -4.34]}}, "free_atom's_unpaired_electrons": {"r²SCAN+rVV10": 4.0, "PBEsol": 4.0, "rev-vdW-DF2": 4.0, "HSE06+D3(BJ)": 4.0}, "bulk_metal_cohesive_energy_eV": {"r²SCAN+rVV10": 6.67, "PBEsol": 7.77, "rev-vdW-DF2": 7.16}, "clean_slab_in_r²SCAN+rVV10": {"band_edges_from_the_vacuum_on_a_3x3_mesh_through_Gamma_eV": [-6.19, -3.34]}, "other_runs": "Those of the lone adatom, the clean slab and the other references are in this pair's record of two atoms, and each smaller cluster's in its own.", "notes_on_the_results": {"doubts": ["An atom of the heaped cluster of 3 lies 1.0 Å below the slab's highest atom but H, and so in the surface or a hollow of it."]}, "run_times": ["relaxations with a learned potential, and not DFT, 5 runs (127 atoms): 1 to 17 s each on one shared H100.", "search for a cluster's structures on the learned potential PET-MAD-S v1.6.0 (127 atoms): 901 s on 8 vCPUs (AMD EPYC).", "search for a cluster's structures on the learned potential PET-OMat-S v1.0.0 (127 atoms): 1,492 s on 8 vCPUs (AMD EPYC).", "r²SCAN+rVV10 points of a first look at a cluster, in the DFT code, 8 runs (127 atoms): 264 to 512 s each on 8 vCPUs (AMD EPYC).", "r²SCAN+rVV10 points of a first look at a cluster (first steps chosen on PET-MAD-S v1.6.0, corrected to them), in the DFT code, 6 runs (127 atoms): 315 to 661 s each on 8 vCPUs (AMD EPYC).", "r²SCAN+rVV10 points of a first look at a cluster (first steps chosen on PET-OMat-S v1.0.0, corrected to them), in the DFT code, 5 runs (127 atoms): 301 to 552 s each on 8 vCPUs (AMD EPYC).", "r²SCAN+rVV10 points that relax a cluster (first steps chosen on PET-MAD-S v1.6.0, corrected to them), in the DFT code, 4 runs (127 atoms): 97 to 365 s each on 8 vCPUs (AMD EPYC).", "r²SCAN+rVV10 points that relax a cluster, in the DFT code (127 atoms): 241 s on 8 vCPUs (AMD EPYC).", "r²SCAN+rVV10 points that relax a cluster, with the search for lower states (first steps chosen on PET-MAD-S v1.6.0, corrected to them), in the DFT code (127 atoms): 646 s on 16 vCPUs (AMD EPYC).", "r²SCAN+rVV10 points that relax a cluster, with the search for lower states, in the DFT code (127 atoms): 1,076 s on 16 vCPUs (AMD EPYC).", "PBEsol points that relax a cluster, with the search for lower states (first steps chosen on PET-MAD-S v1.6.0, corrected to them), in the DFT code (127 atoms): 506 s on 16 vCPUs (AMD EPYC).", "rev-vdW-DF2 points that relax a cluster, with the search for lower states (first steps chosen on PET-MAD-S v1.6.0, corrected to them), in the DFT code (127 atoms): 480 s on 16 vCPUs (AMD EPYC).", "HSE06+D3(BJ) single point of a cluster on its slab, with the search for lower states, in the DFT code (127 atoms): 101 s on one H200.", "r²SCAN+rVV10 single points of a cluster lifted off its slab, with the search for lower states, in the DFT code, 2 runs (4 atoms): 473 to 561 s each on 8 vCPUs (AMD EPYC).", "PBEsol points that relax a cluster, with the search for lower states, in the DFT code (127 atoms): 330 s on 16 vCPUs (AMD EPYC).", "rev-vdW-DF2 points that relax a cluster, with the search for lower states, in the DFT code (127 atoms): 394 s on 16 vCPUs (AMD EPYC).", "HSE06+D3(BJ) single point of a cluster on its slab, with the search for lower states, in the DFT code (127 atoms): 186 s on one H100."]}